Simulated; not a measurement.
{"formula": "LaMgCuP2", "space_group": "P3m1", "property": "surface energy and band edges", "of": {"face": "(1 0 -1 3)", "terminations": ["CuP, with La at 0.72 Å beneath it as cut", "MgP, with La at 1.01 Å beneath it as cut"]}, "method": {"name": "r²SCAN on a slab", "program": "dft"}, "notes": ["The slab's two sides differ, so its energy and stress are their means, and any pair of numbers is in the order of the terminations.", "The slab is bare and stoichiometric. A learned potential (PET-OMat) chose its cut."], "caution": "Some of these results are doubtful; see the notes after them.", "values": {"mean_surface_energy_J_per_m2": null, "ionisation_energy_eV": null, "electron_affinity_eV": null}, "structure": {"cell": {"a": 4.147, "c": 6.924}, "sites": [["La", "1a", 0, 0, 0], ["Mg", "1b", "1/3", "2/3", 0.4027], ["Cu", "1c", "2/3", "1/3", 0.6588], ["P", "1b", "1/3", "2/3", 0.7597], ["P", "1c", "2/3", "1/3", 0.2787]], "relaxed_in": "r²SCAN", "starting_structure": "a guess, made by putting other elements into another crystal's structure, and relaxing or resizing it with learned potentials", "slab": {"atoms": 45, "thickness_A": 17.5, "surface_cell": {"a": 4.15, "b": 12.97, "gamma": 80.8}}}, "ground_state": {"method": "r²SCAN", "program": "dft", "energy_above_hull_meV_per_atom": 0, "magnetic_order": "none"}, "notes_on_the_results": {"notes": ["As cut, the slab has an electric field inside, from a polar cut or from charge that passes between its sides, and it wasn't relaxed. Another termination of this face needn't have one. Such a field tilts a slab's levels, and makes its energy depend on its thickness. So its figures are unreliable, and none is given as a value.", "The cut breaks 5.6 Cu–P (2.49 to 2.63 Å), 5.6 Mg–P (2.47 to 2.54 Å) and 3.8 La–P (2.92 to 3.08 Å) bonds per nm², besides 9.4 Mg–Cu (2.98 Å) and 3.8 La–Cu (3.36 Å) contacts, for the two new faces together.", "The remaining notes are on the crystal's structure and ground state.", "At its size, the gap in r²SCAN is typically 20 to 40% too narrow, by our tests, and can be under half the real one."], "on_the_method": {"known_error": "None applies, since it gives no value."}}, "run_times": {"this_property": ["The learned potential PET-OMat, first guess at the structure, which DFT may not use (5 atoms): 8 s on 4 vCPUs (Intel Xeon).", "The learned potential PET-OMat, screening and relaxations of candidate slabs, 6 runs (at most 128 atoms): from 27 s (1 face) to 1.9 min (12 faces) on 16 vCPUs (AMD EPYC), summing to 5.6 min.", "r²SCAN single point, 12 runs: from 12 s (30 atoms, 20 k-points, cell with vacuum) to 7.5 min (90 atoms, 28 k-points, cell with vacuum) on 16 vCPUs, summing to 19 min.", "r²SCAN single point, 12 runs: from 7 s (5 atoms, 245 k-points) to 2.7 min (5 atoms, 2,128 k-points) on 4 vCPUs (Intel Xeon), summing to 8.4 min.", "r²SCAN relaxation in a fixed cell, 2 runs (16 k-points, cell with vacuum, 5 steps): 36 s (30 atoms) and 54 s (45 atoms) on 16 vCPUs (Intel Xeon).", "r²SCAN single point with band energies (45 atoms, 20 k-points, bands at 20 k-points, cell with vacuum): 87 s on 16 vCPUs (Intel Xeon).", "r²SCAN single point with band energies, 2 runs (5 atoms, bands at 1 k-point): 6 s (196 k-points) and 6 s (240 k-points) on 4 vCPUs (Intel Xeon).", "HSE06 single point with band energies (5 atoms, 196 k-points, bands at 1 k-point): 14 s on 16 vCPUs (AMD EPYC).", "HSE06 single point (30 atoms, 9 k-points, cell with vacuum): 67 s on 16 vCPUs (Intel Xeon).", "Together these used 8.3 vCPU-hours.", "These runs were for 7 cuts of its faces together."]}}